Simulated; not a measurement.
{"material": "Fm-3m Cu(110) on P3₁21 Te(10-10)", "family": "metals on semiconductors and insulators", "design": {"substrate": "Te", "film": "Cu", "fit": 1}, "method": "One abrupt interface between two stoichiometric slabs in vacuum, at 0 K, with the film strained to the substrate. Indices are on the axes of each space group's standard setting. Each crystal was relaxed beforehand in r²SCAN+rVV10 in VASP. The learned potential PET-MAD ranked its faces and endings, and with D3 chose the arrangement, and but for magnetic metals and some other magnets set the film's thinning and inner displacements and each slab's far face, which DFT holds as they are. r²SCAN+rVV10 in our DFT code (PAW, 480 eV, dipole correction) relaxed up to 6 Å on each side of the interface, and the same atoms of each slab alone, for up to three pairs of endings. The values are those of the pair with the highest work of separation less the cost of its two cuts, which is the potential's less what the bare slabs gain in DFT. Band edges are those of the unstrained bulk crystals in HSE06, plus any spin–orbit shift from r²SCAN in VASP, lined up by the atoms' potentials in each slab's middle, and followed to the interface along any field there.", "check_against_measurements": {"summary": "The barriers were compared with published measurements on 249 pairs, whatever face was measured and with a pair's two barriers related by its measured gap, and were 0.45 eV off for electrons and 0.53 for holes (root mean square), with the largest misses on wide gaps. Their differences between two substrates under one metal beat predicting none, though for electrons only narrowly without the gaps of over 5 eV, but those between two metals on one substrate didn't: they were 0.44 eV off against 0.38, though 70% of those measured at 0.2 eV or more had the right sign. The works were compared with those of 62 pairs, mostly from liquid drops on ceramics or glass and then raised by 28% (the median by which the solid metals' calculated surface energies exceed their liquids' measured surface tensions), and were 0.76 J/m² too high on average, most of all on nitrides, SiC and diamond, and their differences were worse than predicting none (1.04 against 0.54 J/m²). The dipole is unchecked. Where two metals' barriers were calculated to differ by 0.65 eV or more, the measured difference was typically a third of that, so a ranking of metals is the calculation's, and may not hold in real contacts. The 25 electron barriers that were calculated at 0.6 eV or less, with 1.5 eV or more for holes, were 0.5 eV too low on average. About a fifth of the library was added after this comparison: most of its magnets, ordered alloys and semimetals, every crystal of over 24 atoms, and those with Pr, Nd or a noble gas. Eleven electron barriers with those metals, seven of them Cr's, were then 0.77 eV off, or 0.43 without Cr on BN, which was 2.2 eV too low. Three more were stopped unfinished.", "properties": {"electron barrier": {"bar": "missed, with an error in a change of substrate of 0.63 eV, against a bar of 0.40 and 1.31 for predicting no change", "least_change_taken_as_resolved": "0.65 eV"}, "hole barrier": {"bar": "missed, with an error in a change of substrate of 0.80 eV, against a bar of 0.40 and 1.71 for predicting no change", "least_change_taken_as_resolved": "0.8 eV"}}, "failed": {"a barrier's change between two metals on one substrate": "an error of 0.44 eV, against a bar of 0.40 and 0.38 for predicting no change", "work of separation": "an error in a change of 1.04 J/m², against a bar of 0.45 and 0.54 for predicting no change"}}, "known_limit": "Against measurements of liquid metals on crystals with a gap, this method's works of separation did worse than predicting no change. They are those of ideal, clean faces, and can be many times the measured ones, above all on diamond, SiC and nitrides.", "warnings": ["Nothing tests how far the two crystals would react in time, or whether this interface could be grown. Other faces, endings or oxygen contents can give very different values."], "caution": "Some of these results are doubtful; see the notes after them.", "substrate": {"formula": "Te", "space_group": "P3_121", "lattice_lengths_A": [4.467, 4.467, 5.95], "face": "(10-10)", "cells_in_the_ending": 1, "outer_planes_before_relaxing": "Te, Te at 1.0 Å, Te at 2.1 Å", "hse06_gap_eV": 0.41, "r2scan_rvv10_gap_without_spin_orbit_coupling_eV": 0.34, "spin_orbit_coupling_included": true, "bare_ionisation_energy_eV": 4.7, "bare_electron_affinity_eV": 4.29}, "film": {"formula": "Cu", "space_group": "Fm-3m", "lattice_lengths_A": [3.569, 3.569, 3.569], "face": "(110)", "cells_in_the_ending": 1, "outer_planes_before_relaxing": "Cu, Cu at 1.3 Å, Cu at 2.5 Å", "note": "The lattice lengths are the unstrained crystal's, and the bare levels the strained film's.", "bare_work_function_eV": 4.58}, "fit": "3 cells of Cu(110) on 1 of Te(10-10), with [1-1-2] along [1-210], in 26.6 Å² and 48 atoms; the film is strained by +2.2% and −3.8% in the plane and +0.9% along its normal", "values": {"electron_barrier_eV": 0.08, "hole_barrier_eV": 0.34, "work_of_separation_J_per_m2": 1.82, "shortest_distance_across_A": 2.55, "interface_dipole_eV": 0.21}, "standard_errors": {"electron_barrier_eV": 0.2, "hole_barrier_eV": 0.2, "interface_dipole_eV": 0.2}, "definitions": {"electron_barrier_eV": "The substrate's conduction edge less the Fermi level.", "hole_barrier_eV": "The Fermi level less the substrate's valence edge.", "work_of_separation_J_per_m2": "The energy to part the interface into two relaxed slabs, with the film still strained.", "shortest_distance_across_A": "The shortest distance between an atom of the substrate and one of the film.", "interface_dipole_eV": "How far joining raises the film's levels against the substrate's, from where a common vacuum level puts them.", "standard_errors": "Rough allowances for tied endings, a field in a slab, charge in r²SCAN's bands or a semimetal's gap on the k-mesh. They aren't statistical, and leave out the method's own error."}, "search": ["the learned potential PET-MAD, with D3's dispersion, relaxed 32 placings, and has a work of separation of 2.04 J/m² for this one", "Te ends, before relaxing and in one cell of its face, in Te, Te at 1.0 Å, Te at 2.1 Å"], "other_endings": [], "bonding": "shortest distance across 2.55 Å (Cu–Te, the film's atom first); contacts within 1.17 times their covalent radii and 0.7 Å of both atoms' shortest: Cu–Te 26.3 per nm² at 2.55–2.71 Å", "structure": {"cell_A": [[4.467, 0.0, 0.0], [0.0, 5.95, 0.0], [0.0, 0.0, 48.0]], "symbols": "Te Te Te Te Te Te Te Te Te Te Te Te Te Te Te Te Te Te Cu Cu Cu Cu Cu Cu Cu Cu Cu Cu Cu Cu Cu Cu Cu Cu Cu Cu Cu Cu Cu Cu Cu Cu Cu Cu Cu Cu Cu Cu", "substrate_atoms": 18, "positions_from_the_learned_potential_A": [[2.75, 5.84, 7.0], [1.07, 1.9, 7.91], [2.82, 3.88, 9.02], [0.57, 5.94, 10.92], [3.28, 1.98, 11.93], [0.59, 3.97, 12.96], [2.83, 0.0, 14.78], [1.05, 1.98, 15.8], [2.83, 3.97, 16.83], [0.59, 0.0, 18.64], [3.28, 1.98, 19.67], [0.59, 3.97, 20.7], [2.83, 0.0, 22.51], [1.05, 1.98, 23.54], [2.84, 4.01, 24.57], [4.24, 0.76, 26.12], [0.95, 2.72, 27.86], [2.81, 5.39, 28.32], [1.28, 3.3, 41.0], [3.51, 3.3, 39.85], [1.28, 3.3, 38.55], [3.51, 3.3, 37.3], [1.28, 3.3, 36.06], [3.52, 3.3, 34.79], [1.28, 3.3, 33.55], [3.53, 3.31, 32.26], [1.32, 3.3, 31.04], [3.61, 3.25, 29.68], [2.77, 5.28, 41.0], [0.54, 5.28, 39.85], [2.77, 5.28, 38.55], [0.54, 5.28, 37.3], [2.77, 5.28, 36.06], [0.54, 5.28, 34.8], [2.78, 5.28, 33.54], [0.55, 5.29, 32.29], [2.78, 5.3, 31.03], [0.53, 5.29, 29.79], [4.26, 1.31, 41.0], [2.02, 1.32, 39.85], [4.26, 1.32, 38.55], [2.02, 1.31, 37.3], [4.26, 1.31, 36.06], [2.03, 1.32, 34.8], [4.26, 1.32, 33.55], [2.03, 1.32, 32.29], [4.25, 1.34, 31.05], [1.98, 1.37, 29.77]], "relaxed_positions_A": [[2.75, 5.84, 7.0], [1.07, 1.9, 7.91], [2.82, 3.88, 9.02], [0.57, 5.94, 10.92], [3.28, 1.98, 11.93], [0.59, 3.97, 12.96], [2.83, 0.0, 14.78], [1.05, 1.98, 15.8], [2.83, 3.97, 16.83], [0.59, 0.0, 18.64], [3.28, 1.98, 19.67], [0.59, 3.97, 20.7], [2.83, 0.0, 22.51], [1.05, 1.98, 23.54], [2.82, 3.97, 24.54], [4.18, 0.72, 26.2], [0.91, 2.64, 27.89], [2.75, 5.36, 28.37], [1.27, 3.31, 41.07], [3.51, 3.31, 39.92], [1.28, 3.32, 38.62], [3.51, 3.31, 37.37], [1.28, 3.31, 36.13], [3.51, 3.31, 34.85], [1.28, 3.31, 33.6], [3.52, 3.32, 32.3], [1.32, 3.31, 31.08], [3.58, 3.24, 29.72], [2.76, 5.3, 41.07], [0.53, 5.3, 39.92], [2.77, 5.3, 38.62], [0.53, 5.3, 37.37], [2.77, 5.3, 36.13], [0.54, 5.3, 34.86], [2.78, 5.29, 33.6], [0.54, 5.3, 32.34], [2.75, 5.3, 31.08], [0.48, 5.29, 29.85], [4.25, 1.33, 41.07], [2.02, 1.33, 39.92], [4.26, 1.33, 38.62], [2.02, 1.33, 37.37], [4.25, 1.33, 36.13], [2.02, 1.33, 34.85], [4.25, 1.33, 33.61], [2.01, 1.33, 32.35], [4.23, 1.34, 31.1], [1.97, 1.36, 29.83]], "largest_force_eV_per_A": 0.022}, "notes_on_the_results": {"warnings": ["The Fermi level has reached r²SCAN's own conduction band, whose carriers hold it back, so the barriers are less sure. The edges are read just behind the relaxed atoms.", "The joined cell has rearranged, moving an atom of Te in Te by 2.7 Å, and another search could end elsewhere."]}, "run_times": ["structure search with the learned potential PET-MAD and D3 (48 atoms): 144 s on 16 vCPUs (Intel Xeon).", "r²SCAN+rVV10 potentials and edges of a bulk crystal in our DFT code (3 atoms): 4 s on 16 vCPUs (AMD EPYC).", "HSE06 band edges of a bulk crystal in our DFT code (3 atoms): 7 s on 16 vCPUs (AMD EPYC).", "r²SCAN+rVV10 relaxation of a slab in our DFT code, 3 runs (18 to 48 atoms): 24 to 358 s each on 16 vCPUs (AMD EPYC).", "r²SCAN+rVV10 single point of a slab in our DFT code, 3 runs (18 to 48 atoms): 18 to 136 s each on 16 vCPUs (AMD EPYC)."]}